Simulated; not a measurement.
{"property": "binding of a point defect to a dislocation", "host": "W", "host_structure": "bcc", "dislocation": "1/2⟨111⟩ 71° mixed dislocation", "burgers_vector": "1/2⟨111⟩, 2.73 Å long", "line": "⟨111⟩", "glide_plane": "{110}", "defect": "Rh in place of W", "series": ["Substitutes for W, and its vacancy, at the 1/2⟨111⟩ 71° mixed dislocation in W, by defect", "Rh in place of W at the dislocations of W, by dislocation", "Substitutional Rh at the 1/2⟨111⟩ 71° mixed dislocation in bcc elements, by host"], "definition": "The defect's energy in the perfect crystal less that at its best place found at the core, each over the same cell without it, so that a positive value means attraction. The defect is defined by the atoms added and removed, and may take any shape.", "cell": "A periodic cell of 609 atoms, 8.2 Å long along the line, has two straight dislocations of opposite sign. Each lies 22 Å from the nearest other, and the cell was strained to cancel its mean normal stresses across the line, which leaves shear stresses of up to 0.9 GPa. One dislocation takes the defect.", "method": "Plane-wave PAW DFT in our DFT code, at 0 K, with no vibrations or spin–orbit coupling. Every run has a cutoff of 330 eV (the middle of its fade, and below the program's default for many elements), with our DFT code's larger frozen core for W, and Gaussian smearing of 0.25 eV. PBEsol relaxed the structures, at its own lattice. The values in r²SCAN and RPBE are single points on those, scaled to each one's own volume. Each supercell's energy follows our DFT code's search for lower electronic states, magnetic ones included. The reference is a perfect supercell of 216 atoms with the same length along the line. Forces are under 0.02 eV/Å, with the atoms over 11 Å across the line from the defect held, on a 1×1×2 k-mesh that is shifted by a quarter step. Half-shifted meshes of 2×2×8 and 3×3×8 in the two cells, run from the same moments with no new search, change PBEsol's binding by -0.09 eV, which is added to each method's value. They also decide between places within 0.08 eV.", "search": "At the core the learned potential PET-MAD made 31 relaxations, from unlike sites and from random leaps. DFT relaxed 5 structures: the lowest of those and some sites picked for their strain or bonding. The perfect crystal was searched likewise, with 1 in DFT.", "known_errors": "This kind of calculation narrowly missed its check against measurements. r²SCAN gave 9 of 13 bindings within a factor of 1.5 (median error 18%), while H in Al, N in Fe, O in Ta and Ag in Al were 36 to 70% too weak. Differences between like cases had 13 of 16 signs right, but a median error of 53%, where 50% was allowed. That covers only the hosts Al, Fe, Ni, Cu, Ag, Ta and W. In a test with embedded-atom potentials, this cell bound a vacancy 9% more strongly in W and 9% more strongly in Fe than a cell over twice as wide. In 5 DFT repeats, a line at least half as long again changed the binding by 0.015 eV (3%) on average. In 11 random cases, a search twice as wide and from another seed changed none by over 0.03 eV (3%). On nine bindings in Al, Cu, Mo and W, eight of them in smaller cells, r²SCAN in VASP differed by 0.012 eV (2%) on average, and by at most 0.035 eV (9%). On 27 in Al, Nb and Ta it differed by 0.029 eV (4%) on average, and most for Fe, whose moments differed too: by 0.12 eV (14%) in Ta, and by 0.23 eV in Nb, where our DFT code found no binding. In 58 tests of r²SCAN, PBEsol and RPBE on small cells, these settings gave forces within 0.5% of those at 600 eV with the default cores.", "binding_energy_eV": {"PBEsol": 1.28, "r²SCAN": 1.3, "RPBE": 1.18}, "agreement": "All find attraction. They span 0.12 eV, or 10% of their mean size.", "by_place": {"about": "PBEsol's binding at each unlike place that it relaxed, on the relaxations' mesh, plus the finer meshes' change of the best place's binding. So the other rows can be 0.1 eV off.", "columns": ["x from the core's middle (Å)", "y", "the clean site's volume (% over the crystal's)", "nearest atoms", "binding (eV)"], "rows": [[-1.2, -0.5, -3.1, "12 W at 2.48–3.07 Å", 1.28], [1.2, -0.5, -2.9, "12 W at 2.48–3.08 Å", 1.26], [-0.8, 1.8, 13.0, "10 W at 2.58–3.05 Å", 0.98], [0.0, -2.8, -5.1, "14 W at 2.63–3.14 Å", 0.28], [-16.2, 0.2, -0.1, "14 W at 2.74–3.12 Å", -0.03, "between the dislocations"]]}, "structures_in_PBEsol": {"about": "Of the main states. Atoms are given in Å from the guest, with z along the line, and at the core y normal to {110}. The crystal's nearest neighbours are 2.73 Å apart. A Löwdin charge depends on its basis, and suits only a comparison of the two places.", "clean_core": {"atoms_unlike_the_crystal's_by_common_neighbour_analysis_in_2.73_ang_of_line": {"other": 4}}, "at_the_core": {"ang_from_the_core's_middle": 1.3, "side": "the extra half-plane's (compressed)", "clean_site's_Voronoi_volume_percent_over_the_crystal's": -3.1, "nearest_atoms": "12 W at 2.48–3.07 Å", "ang_off_its_site": 0.08, "host_atoms_that_moved_over_0.3_bonds": 0, "Lowdin_charge_e": 0.22, "moment_added_to_the_cell_muB": 0.0, "atoms": ["Rh 0.00 0.00 0.00", "W 2.31 0.12 0.89", "W -2.34 0.23 -0.86", "W -1.26 -2.14 0.96", "W 1.20 -2.20 -0.93", "W 0.03 0.07 2.73", "W 0.02 0.04 -2.74", "W -0.29 2.44 1.28", "W -0.35 2.39 -1.46", "W 2.32 0.08 -1.81", "W -2.32 0.21 1.85", "W -1.25 -2.13 -1.77", "W 1.20 -2.18 1.80", "W 2.89 2.47 -0.29", "W -3.14 2.54 0.23"]}, "in_the_perfect_crystal": {"nearest_atoms": "14 W at 2.75–3.13 Å", "ang_off_its_site": 0.01, "host_atoms_that_moved_over_0.3_bonds": 0, "Lowdin_charge_e": 0.24, "moment_added_to_the_cell_muB": 0.0, "atoms": ["Rh 0.00 0.00 0.00", "W 0.00 0.01 -2.75", "W 0.00 0.00 2.75", "W -1.30 -2.24 0.92", "W 1.30 -2.25 -0.92", "W -2.60 0.00 -0.91", "W 2.60 0.01 0.92", "W 1.30 2.25 -0.92", "W -1.30 2.26 0.92", "W -1.27 -2.20 -1.80", "W 1.27 -2.20 1.80", "W 2.55 0.00 -1.80", "W -1.27 2.21 -1.80", "W -2.55 0.01 1.80", "W 1.27 2.21 1.80"]}}, "run_times": ["PBEsol relaxation of the host alone in the dipole's cell, with a search for lower electronic states, in our DFT code (609 atoms): 134 s on one H200.", "a search of a defect's sites and shapes, with the learned potential PET-MAD, 2 runs (216 to 609 atoms): 66 to 132 s each on 16 vCPUs (AMD EPYC).", "PBEsol relaxation of the defect in the dipole's cell, with a search for lower electronic states, in our DFT code, 5 runs (609 atoms): 127 to 143 s each on one H100.", "PBEsol single point of the host alone in the dipole's cell, on a finer mesh, in our DFT code (609 atoms): 82 s on one H100.", "PBEsol single point of the defect in the dipole's cell, on a finer mesh, in our DFT code, 2 runs (609 atoms): 85 to 91 s each on one H100.", "r²SCAN single point of the defect in the dipole's cell, with a search for lower electronic states, in our DFT code (609 atoms): 195 s on one H100.", "r²SCAN single point of the host alone in the dipole's cell, with a search for lower electronic states, in our DFT code (609 atoms): 190 s on one H200.", "RPBE single point of the defect in the dipole's cell, with a search for lower electronic states, in our DFT code (609 atoms): 107 s on one H100.", "RPBE single point of the host alone in the dipole's cell, with a search for lower electronic states, in our DFT code (609 atoms): 99 s on one H100.", "PBEsol relaxation of the host alone in the perfect supercell, with a search for lower electronic states, in our DFT code (216 atoms): 1,036 s on 8 vCPUs (AMD EPYC).", "PBEsol relaxation of the defect in the perfect supercell, with a search for lower electronic states, in our DFT code (216 atoms): 1,434 s on 8 vCPUs (AMD EPYC).", "PBEsol single point of the host alone in the perfect supercell, on a finer mesh, in our DFT code (216 atoms): 25 s on one H200.", "PBEsol single point of the defect in the perfect supercell, on a finer mesh, in our DFT code (216 atoms): 30 s on one H200.", "r²SCAN single point of the defect in the perfect supercell, with a search for lower electronic states, in our DFT code (216 atoms): 3,343 s on 8 vCPUs (AMD EPYC).", "r²SCAN single point of the host alone in the perfect supercell, with a search for lower electronic states, in our DFT code (216 atoms): 1,299 s on 8 vCPUs (AMD EPYC).", "RPBE single point of the defect in the perfect supercell, with a search for lower electronic states, in our DFT code (216 atoms): 1,494 s on 8 vCPUs (AMD EPYC).", "RPBE single point of the host alone in the perfect supercell, with a search for lower electronic states, in our DFT code (216 atoms): 767 s on 8 vCPUs (AMD EPYC)."]}